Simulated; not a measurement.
{"reaction": "TaF5 + CH3C(O)OH → Ta(CH3C(O)O)F4 + HF", "what": "Protolysis in the gas: the CH3C(O)O of CH3C(O)OH takes the place of F on Ta, and that leaves with its H.", "abbreviations": {"CH3C(O)O": "acetate"}, "about": "One reaction of two uncharged molecules in the gas. The first is a precursor for atomic layer or chemical vapour deposition, a fragment of one or the product of its earlier exchanges, and the other a co-reactant, etchant, by-product or radical that it may meet. Such reactions run where doses overlap, and are only analogues of those on a surface. The reaction was listed by rule, so the same pair may react faster in another way, and its molecules may never have been made. Each is taken as a monomer, though some, such as BH3 and many of Al's, dimerise. Formulas show which atoms are joined, and no multiple bonds.", "method": {"program": "PySCF 2.15.1, in Gaussian basis sets with density fitting. Elements beyond Kr have scalar-relativistic core potentials, and lighter ones no relativity.", "search": "The learned potential OrbMol-v2 searched each molecule's shapes, conformers and spins. It sought the path from random guesses with the bonds half made, and by drawing the free molecules together, and followed each saddle down on both sides. Isomers of one complex are taken to interconvert freely.", "structures": "The lowest few forms of each molecule and the lowest path's saddles were relaxed in ωB97X-D3(BJ), in def2-TZVP with def2-SVP on C and H. So were that path's intermediates, and the reactants' complex and the deepest one where the potential binds them by over 34 kJ/mol, in one whole spin. That functional also gave the harmonic vibrations (by finite differences), the dipoles, the Mayer bond orders and the Hirshfeld charges, whose free atoms are spherical, spin-restricted Hartree–Fock ones.", "energies": "Single points on those structures in def2-TZVPD, with no counterpoise correction. ωB97M-V is the main method, and each molecule has the spin that is lowest in it. Open shells are unrestricted, and so is a singlet saddle, pair's complex or molecule with a partly filled d shell, where ωB97X-D3(BJ) finds that lower. Those states were tested for stability only in that functional, from which the others start. The d⁰ molecules of Cr, Ru and Os were tested too, unless a doubt says otherwise, but are taken as open shells only where all four functionals prefer that by 8 kJ/mol or more, since exact exchange favours it. Other singlet molecules are restricted and untested. r²SCAN has no exact exchange, and usually puts barriers too low. Spin–orbit coupling is left out, but for the levels of free O, OH and halogen atoms, which are from separate first-order PBE0 runs in our DFT code.", "CCSD(T)": "On restricted Hartree–Fock orbitals with a frozen core, in def2-TZVPP, plus MP2's change on going to def2-QZVPP. It isn't extrapolated to a complete basis. Transition metals' outer s and p shells, and the d shells of Ga to Br and In to I, are correlated in these valence bases with no counterpoise correction, which overbinds their saddles and complexes (by up to 26 kJ/mol, or 39%, in a few tests in MP2).", "thermal_terms": "Ideal gases at 1 bar, of rigid rotors with unscaled harmonic vibrations, each in one conformer. The entropy of modes under about 100 cm⁻¹ is damped by Grimme's formula. All the methods share these terms.", "rates": "Transition-state theory from the free reactants over each saddle, with Eckart's tunnelling. That is in series with their meeting, as hard spheres 5 Å across, and with the products' parting, by detailed balance with such a meeting (or for a single product, with its falling apart at kT/h). They're forward rates, in the limit of high pressure, with any complex in a steady state. An error of 10 kJ/mol changes one eightfold at 300 °C. The shared entropies' error can be tenfold too, and isn't in the spread."}, "known_errors": ["Against measurements on small molecules, ωB97M-V missed three of our five marks. Its reaction enthalpies are off by 7 kJ/mol on average (8%) in 27 cases with no transition metal, which passed, and by 20 (24%) in 14 with one, which missed. Its 16 rates of abstraction are off threefold on average, which passed. Its 12 other rates are off twentyfold, and their changes between like cases by 106%, which missed. The worst are its only two of transition metals: Ti(NMe2)4 with NH3 is ten million times too slow, for no known reason, and Fe(CO)4 with H2, which changes spin, 20,000 times too fast. Its 20 activation energies are off by 7 kJ/mol (42%), which missed. In that order CCSD(T), which lacks that Ti case, is off by 6%, 16%, elevenfold, eightfold and 21%. Four more cases have no calculated rate. Nearly all the rates are of silanes and germanes, and none is of Mo, W, Ru, Rh or Ir, nor of an exchange between centres, a silylation, an addition to an oxo or a transfer of O.", "In 47 random cases with a rate, most of them small, a separate search from other random starts gave one over ten times higher in 1 (2%), by 300,000 times, and over ten times lower in 2.", "DFT refines only the potential's lowest saddle for a stage, unless that fails. "], "molecules": {"TaF5": {"spin": "singlet", "reacting_bonds": ["Ta–F 1.85 Å, order 1.07"], "charges_e": ["Ta +1.04"], "dipole_D": 0.01, "symmetry_number": 6}, "CH3C(O)OH": {"spin": "singlet", "reacting_bonds": ["H–O 0.97 Å, order 0.95"], "dipole_D": 1.77, "symmetry_number": 1}, "Ta(CH3C(O)O)F4": {"spin": "singlet", "reacting_bonds": ["Ta–O 2.14 Å, order 0.59; summed over that group's 2 donor atoms, 1.19"], "charges_e": ["Ta +0.93"], "dipole_D": 3.97, "symmetry_number": 2}, "HF": {"spin": "singlet", "reacting_bonds": ["H–F 0.93 Å, order 0.97"], "dipole_D": 1.9, "symmetry_number": 1}}, "reaction_enthalpy_at_298_K_kJ_mol": {"ωB97M-V": -18.1, "PW6B95-D3(BJ)": -15.4, "PBE0-D3(BJ)": -12.4, "r²SCAN-D4": -11.5, "CCSD(T)": -26.9, "range": "15.4 kJ/mol, 91% of their mean size", "signs": "agree"}, "of_which_zero_point_kJ_mol": -7.5, "reaction_entropy_at_298_K_J_mol_K": -30.1, "ωB97M-V_reaction_free_energy_at_1_bar_kJ_mol": {"100 °C": -6.6, "200 °C": -3.4, "300 °C": -0.3, "400 °C": 2.7}, "paths": [{"whole_spin": "singlet", "tries": 192, "path": "The lowest found. A lower one may exist.", "stages": [{"saddle_between": "the reactants' complex and the products' complex, by descents in DFT", "imaginary_mode_cm-1": "183i", "enthalpy_over_the_free_reactants_at_298_K_kJ_mol": {"ωB97M-V": -24.2, "PW6B95-D3(BJ)": -19.1, "PBE0-D3(BJ)": -15.9, "r²SCAN-D4": -25.2, "CCSD(T)": -27.2, "range": "11.3 kJ/mol, 51% of their mean size", "signs": "agree"}, "of_which_zero_point_kJ_mol": 0.3, "entropy_at_298_K_J_mol_K": -179.4, "parting": ["Ta–F 2.29 Å, order 0.32", "H–O 1.51 Å, order 0.12"], "forming": ["Ta–O 2.11 Å, order 0.63; summed over that group's 2 donor atoms, 0.86", "H–F 0.98 Å, order 0.82"], "charge_on_the_first_reactants_atoms_e": -0.04, "structure_Å": "Ta 0.00 0.00 0.00; F 1.59 0.93 -0.32; F -1.11 1.21 -0.87; F 0.39 -0.52 -2.19; F -0.56 0.69 1.61; F -1.12 -1.48 -0.23; C 2.75 -3.00 1.13; H 3.55 -2.45 1.65; H 2.21 -3.59 1.89; H 3.18 -3.66 0.37; C 1.82 -2.01 0.51; O 1.14 -1.23 1.28; O 1.69 -1.92 -0.73; H 1.02 -1.21 -1.89"}], "lowest_complexes_found": [{"what": "the reactants' complex", "enthalpy_over_the_free_reactants_at_298_K_kJ_mol": {"ωB97M-V": -125.2, "PW6B95-D3(BJ)": -117.8, "PBE0-D3(BJ)": -118.1, "r²SCAN-D4": -123.6, "range": "7.4 kJ/mol, 6% of their mean size", "signs": "agree"}, "entropy_at_298_K_J_mol_K": -166.4, "parting": ["Ta–F 1.95 Å, order 0.78", "H–O 1.00 Å, order 0.88"], "forming": ["Ta–O 2.18 Å, order 0.45", "H–F 1.62 Å, order 0.10"], "charge_on_the_first_reactants_atoms_e": -0.25}]}], "rates": {"°C": [100, 200, 300, 400], "log10_rate_constant_cm3_per_molecule_and_s": {"ωB97M-V": [-12.4, -12.9, -13.3, -13.4], "PW6B95-D3(BJ)": [-13.1, -13.5, -13.7, -13.8], "PBE0-D3(BJ)": [-13.6, -13.9, -14.0, -14.1], "r²SCAN-D4": [-12.3, -12.8, -13.2, -13.4], "CCSD(T)": [-12.0, -12.6, -13.0, -13.2], "range": [1.6, 1.3, 1.0, 0.9]}, "ωB97M-V_log10_chance_per_collision": [-2.9, -3.5, -3.8, -4.1], "ωB97M-V_limited_at_300_°C_by": "a saddle", "ωB97M-V_tunnelling_factor_at_the_highest_saddle": [1.0, 1.0, 1.0, 1.0]}, "doubts": ["Some of these results are doubtful; see the notes after them."], "notes_on_the_results": {"doubts": ["Its highest saddle lies below the free reactants in electronic energy, where transition-state theory overstates the rate. No barrier was sought on the way into the complex before it."]}, "run_times": ["search over shapes, conformers and spins, with the learned potential OrbMol-v2, 4 runs (2 to 12 atoms): 12 to 45 s each on 4 vCPUs (AMD EPYC).", "ωB97X-D3(BJ) relaxations and vibrations, and single points in four functionals, in PySCF, 2 runs (6 to 12 atoms): 149 to 772 s each on 8 vCPUs (AMD EPYC).", "ωB97X-D3(BJ) relaxations and vibrations, and single points in four functionals, in PySCF, 2 runs (2 to 8 atoms): 10 to 142 s each on 4 vCPUs (AMD EPYC).", "search for a reaction's path, with the learned potential OrbMol-v2, 2 runs (14 atoms): 447 to 625 s each on 16 vCPUs (AMD EPYC).", "ωB97X-D3(BJ) saddle search and vibrations, and single points in four functionals, in PySCF (14 atoms): 2,872 s on 16 vCPUs (AMD EPYC).", "ωB97X-D3(BJ) relaxation of a complex, its vibrations, and single points in four functionals, in PySCF (14 atoms): 971 s on 16 vCPUs (AMD EPYC).", "CCSD(T) in a triple-zeta basis, and MP2 in that and a quadruple-zeta one, in PySCF, 2 runs (12 to 14 atoms): 4,863 to 8,497 s each on 32 vCPUs (AMD EPYC).", "CCSD(T) in a triple-zeta basis, and MP2 in that and a quadruple-zeta one, in PySCF, 2 runs (6 to 8 atoms): 94 to 641 s each on 8 vCPUs (AMD EPYC).", "CCSD(T) in a triple-zeta basis, and MP2 in that and a quadruple-zeta one, in PySCF (2 atoms): 4 s on 4 vCPUs (AMD EPYC)."]}